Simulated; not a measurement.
{"formula": "Sc3TiRu4", "space_group": "P4/mmm", "property": "orbital make-up of the electronic states", "method": {"name": "r²SCAN, with Löwdin's projections of the states", "program": "our DFT code", "known_error": "In our tests on 61 crystals, our DFT code and VASP agreed within 0.05 eV on a centre and 1 point on a share nine times in ten, but another choice of orbitals often changes a share by 10 to 60% of itself, and typically moves a centre by 0.1 eV, or by 0.3 for an early metal's d and 0.7 for a metal's p."}, "notes": ["Our DFT code projects the states on free atoms' orbitals, made orthogonal by Löwdin's method, and our own script averages over energy, so counts and shares are approximate.", "A shell's centre is the mean energy of the middle 80% of its filled states, over all its element's atoms, and its marks are the means around their 10% and 90% points. Its count includes its share of the bonds, so a formally empty shell has one too.", "Energies are from the Fermi level, and states are counted down to −12 eV, or −17 for Sc 3d and Ti 3d. A shell may have gaps between its marks, so its centre is a mean and needn't be a level. Weight in a distant band can pull a mark far out, and the centre too.", "Densities of states are of both spins, and are converged to about 5%, except beside narrow peaks and in dips. Those at the Fermi level are averaged over about 0.1 eV, so beside a steep edge they take in its tail.", "The rest of the states lies in shells that aren't named, such as most elements' outer s, or in no orbital, as between the atoms. Most metals' empty p shells aren't projected on, so their neighbours' counts and shares take in part of that weight.", "The d shell of Sc is wide enough to take in part of the neighbours' states, so its weight in the filled states and at the Fermi level can be too high."], "values": {"filled_shells": {"Sc 3d": {"electrons_per_atom": 1.8, "centre_eV": -1.83, "lower_mark_eV": -3.3, "upper_mark_eV": -0.4}, "Ti 3d": {"electrons_per_atom": 2.7, "centre_eV": -2.11, "lower_mark_eV": -3.6, "upper_mark_eV": -0.5}, "Ru 4d": {"electrons_per_atom": 7.5, "centre_eV": -1.86, "lower_mark_eV": -3.3, "upper_mark_eV": -0.6}}, "states_at_the_fermi_level_per_eV_per_atom": 0.6, "mean_states_per_eV_per_atom_in_ranges_from_the_fermi_level": {"−1.5 to 0 eV": 1.39, "−0.3 to 0 eV": 0.96, "0 to 0.3 eV": 0.49, "0 to 1.5 eV": 0.31}, "shares_at_the_fermi_level_percent": {"Ru 4d": 43, "Sc 3d": 24, "Ti 3d": 10, "the rest": 24}, "states_at_the_fermi_level_per_eV_per_atom_of_its_element": {"Sc 3d": 0.38, "Ti 3d": 0.47, "Ru 4d": 0.51}}, "structure": {"cell": {"a": 3.15, "c": 12.717}, "sites": [["Sc", "1a", 0, 0, 0], ["Sc", "2g", 0, 0, 0.2525], ["Ti", "1b", 0, 0, 0.5], ["Ru", "2h", 0.5, 0.5, 0.1273], ["Ru", "2h", 0.5, 0.5, 0.3847]], "relaxed_in": "r²SCAN", "starting_structure": "a guess, made by putting other elements into another crystal's structure, and relaxing or resizing it with learned potentials"}, "ground_state": {"method": "r²SCAN", "program": "our DFT code", "energy_above_hull_meV_per_atom": 4, "magnetic_order": "none"}, "notes_on_the_results": {"notes": ["Within 1.5 eV of the Fermi level the density of states, per eV and atom and averaged over about 0.1 eV, is highest (1.76) at −0.90 eV. Within 1.5 eV of the Fermi level it is lowest (0.18) at +1.20 eV."]}, "run_times": {"this_property": ["Our DFT code, r²SCAN single point with density of states (8 atoms, 363 k-points, 2,646-point k-mesh for the density of states): 14 s on 16 vCPUs (AMD EPYC)."]}}